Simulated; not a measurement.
{"material": "P6₃/mmc MoTe₂(0001) on Pnma LaYO₃(110)", "family": "junctions of semiconductors and insulators", "design": {"substrate": "LaYO3", "film": "MoTe2", "fit": 1}, "method": "One abrupt interface between two stoichiometric slabs in vacuum, at 0 K, with the film strained to the substrate. Indices are on the axes of each space group's standard setting. Each crystal was relaxed beforehand in r²SCAN+rVV10 in VASP. The learned potential PET-MAD ranked its faces and endings, and with D3 chose the arrangement, and but for magnetic metals and some other magnets set the film's thinning and inner displacements and each slab's far face, which DFT holds as they are. r²SCAN+rVV10 in our DFT code (PAW, 480 eV, dipole correction) relaxed up to 6 Å on each side of the interface, and the same atoms of each slab alone, for up to three pairs of endings. The values are those of the pair with the highest work of separation less the cost of its two cuts, which is the potential's less what the bare slabs gain in DFT. Band edges are those of the unstrained bulk crystals in HSE06, plus any spin–orbit shift from r²SCAN in VASP, lined up by the atoms' potentials in each slab's middle, and followed to the interface along any field there.", "check_against_measurements": {"summary": "The valence offsets were compared with published measurements on 103 pairs, whatever face was measured, and the conduction offsets on 40, many of them derived from measured gaps. They were 0.91 and 0.93 eV off (root mean square). Half of the valence offsets were within 0.38 eV, but 19 missed by over 1 eV, and the worst by 3.9 eV. Sorted afterwards, those with a face that is said to be made neutral by a partly filled plane, or with a warning of a field, did no better than predicting no change, and those with a gap of over 6 eV were about 1.2 eV off. The work and the dipole are unchecked. About a fifth of the library was added after this comparison: most of its magnets, ordered alloys and semimetals, every crystal of over 24 atoms, and those with Pr, Nd or a noble gas.", "properties": {"valence offset": {"bar": "missed, with a mean error in a change of 0.92 eV, against a bar of 0.35 and 1.76 for predicting no change", "least_change_taken_as_resolved": "0.95 eV"}, "conduction offset": {"bar": "missed, with a mean error in a change of 0.70 eV, against a bar of 0.35 and 1.42 for predicting no change", "least_change_taken_as_resolved": "0.95 eV"}}}, "warnings": ["Nothing tests how far the two crystals would react in time, or whether this interface could be grown. Other faces, endings or oxygen contents can give very different values."], "caution": "Some of these results are doubtful; see the notes after them.", "substrate": {"formula": "LaYO3", "space_group": "Pnma", "lattice_lengths_A": [6.075, 8.487, 5.868], "face": "(110)", "cells_in_the_ending": 1, "outer_planes_before_relaxing": "La, O₂ at 0.4 Å, O at 0.9 Å, Y₂ at 1.5 Å (the cut goes through a plane of LaO₃, and leaves it partly filled, with O₂)", "on_the_relaxed_bare_face": "each element's outermost atom lies at a depth of 0.0 Å for La, 0.2 Å for O and 1.3 Å for Y", "hse06_gap_eV": 6.36, "r2scan_rvv10_gap_without_spin_orbit_coupling_eV": 4.99, "spin_orbit_coupling_included": true, "bare_ionisation_energy_eV": 5.27, "bare_electron_affinity_eV": -1.08}, "film": {"formula": "MoTe2", "space_group": "P6_3/mmc", "lattice_lengths_A": [3.546, 3.546, 14.239], "face": "(0001)", "cells_in_the_ending": 1, "outer_planes_before_relaxing": "Te, Mo at 1.8 Å", "on_the_relaxed_bare_face": "each element's outermost atom lies at a depth of 0.0 Å for Te and 1.8 Å for Mo", "note": "The lattice lengths are the unstrained crystal's, and the bare levels the strained film's.", "hse06_gap_eV": 1.21, "r2scan_rvv10_gap_without_spin_orbit_coupling_eV": 0.9, "spin_orbit_coupling_included": true, "bare_ionisation_energy_eV": 5.01, "bare_electron_affinity_eV": 3.8}, "fit": "6 cells of MoTe₂(0001) on 1 of LaYO₃(110), with [1-100] along [001], in 61.2 Å² and 152 atoms; the film is strained by −1.9% and −4.5% in the plane and +2.7% along its normal", "values": {"valence_offset_eV": 0.99, "conduction_offset_eV": -4.15, "work_of_separation_J_per_m2": 0.34, "shortest_distance_across_A": 3.36, "interface_dipole_eV": 0.73, "alignment": "straddling (type I), with the lower conduction edge in MoTe₂ and the higher valence edge in MoTe₂"}, "standard_errors": {}, "definitions": {"valence_offset_eV": "The film's valence edge less the substrate's.", "conduction_offset_eV": "The film's conduction edge less the substrate's.", "work_of_separation_J_per_m2": "The energy to part the interface into two relaxed slabs, with the film still strained.", "shortest_distance_across_A": "The shortest distance between an atom of the substrate and one of the film.", "interface_dipole_eV": "How far joining raises the film's levels against the substrate's, from where a common vacuum level puts them."}, "search": ["the learned potential PET-MAD, with D3's dispersion, relaxed 32 placings, and has a work of separation of 0.49 J/m² for this one", "LaYO₃ ends, before relaxing and in one cell of its face, in La, O₂ at 0.4 Å, O at 0.9 Å, Y₂ at 1.5 Å (the cut goes through a plane of LaO₃, and leaves it partly filled, with O₂)", "MoTe₂ ends, before relaxing and in one cell of its face, in Te, Mo at 1.8 Å"], "other_endings": [], "bonding": "shortest distance across 3.36 Å (Te–O, the film's atom first); contacts within 1.17 times their covalent radii and 0.7 Å of both atoms' shortest: Te–La 4.9 per nm² at 3.37–3.61 Å", "structure": {"cell_A": [[5.868, 0.0, 0.0], [0.0, 10.437, 0.0], [0.0, 0.0, 61.44]], "symbols": "La O O O Y Y O O La O O La O O Y Y O O La O O La O O Y Y O O La O O La O O Y Y O O La O O La O O Y Y O O La O O La O O Y Y O O La O O La O O Y Y O O La O O La O O Y Y O O O La Te Mo Te Te Mo Te Te Mo Te Te Mo Te Te Mo Te Te Mo Te Te Mo Te Te Mo Te Te Mo Te Te Mo Te Te Mo Te Te Mo Te Te Mo Te Te Mo Te Te Mo Te Te Mo Te Te Mo Te Te Mo Te Te Mo Te Te Mo Te Te Mo Te Te Mo Te Te Mo Te Te Mo Te", "substrate_atoms": 80, "positions_from_the_learned_potential_A": [[0.0, 0.41, 6.86], [0.98, 8.81, 7.18], [3.73, 0.08, 7.26], [5.11, 2.58, 7.54], [3.12, 2.03, 8.23], [0.06, 7.21, 8.27], [1.22, 0.8, 8.78], [2.2, 3.8, 9.12], [2.73, 9.2, 9.01], [4.95, 5.61, 9.43], [1.75, 7.03, 9.5], [0.0, 3.44, 9.59], [5.05, 8.65, 9.6], [4.03, 1.31, 10.02], [5.86, 0.15, 10.65], [2.99, 5.4, 10.49], [1.8, 9.46, 11.21], [0.74, 2.08, 11.56], [0.1, 7.22, 11.61], [4.04, 3.84, 11.78], [1.2, 5.17, 11.92], [3.01, 1.76, 12.1], [3.7, 6.89, 12.12], [4.74, 10.0, 12.44], [2.93, 8.84, 13.06], [0.0, 3.62, 13.06], [1.13, 7.68, 13.67], [2.17, 0.34, 14.0], [2.84, 5.52, 14.05], [4.74, 2.06, 14.23], [1.81, 3.41, 14.36], [5.77, 10.39, 14.54], [5.1, 5.13, 14.59], [4.06, 8.23, 14.91], [0.0, 7.07, 15.53], [2.93, 1.85, 15.53], [1.81, 5.91, 16.14], [0.76, 9.01, 16.47], [0.09, 3.75, 16.52], [4.06, 0.29, 16.7], [1.13, 1.64, 16.83], [3.03, 8.62, 17.01], [3.7, 3.37, 17.06], [4.74, 6.47, 17.38], [2.93, 5.3, 18.0], [0.0, 0.08, 18.0], [1.13, 4.14, 18.61], [2.17, 7.24, 18.94], [2.84, 1.99, 18.99], [4.74, 8.96, 19.17], [1.81, 10.31, 19.3], [5.77, 6.85, 19.48], [5.1, 1.6, 19.53], [4.06, 4.7, 19.85], [0.0, 3.54, 20.47], [2.93, 8.75, 20.47], [1.78, 2.32, 21.05], [0.79, 5.46, 21.4], [0.09, 0.18, 21.45], [4.16, 7.2, 21.58], [1.11, 8.53, 21.72], [3.06, 5.17, 21.97], [3.68, 10.3, 21.93], [4.7, 2.97, 22.29], [2.93, 1.79, 22.84], [0.07, 6.97, 23.03], [1.14, 0.6, 23.52], [2.19, 3.67, 24.05], [2.95, 8.94, 23.91], [4.69, 5.37, 24.02], [2.06, 6.71, 24.02], [5.69, 3.18, 24.49], [5.14, 8.55, 24.38], [4.2, 1.09, 24.62], [0.17, 10.3, 25.34], [3.06, 5.22, 25.34], [2.2, 9.76, 25.91], [0.72, 1.84, 26.23], [4.07, 3.6, 26.27], [2.92, 1.59, 26.46], [2.86, 1.95, 54.58], [1.9, 0.21, 52.75], [2.86, 1.95, 50.91], [1.9, 0.22, 47.37], [2.87, 1.96, 45.53], [1.91, 0.22, 43.7], [2.87, 1.96, 40.07], [1.9, 0.22, 38.23], [2.87, 1.96, 36.39], [1.94, 0.18, 32.83], [2.9, 1.96, 31.03], [1.92, 0.17, 29.26], [2.86, 5.43, 54.58], [1.9, 3.69, 52.75], [2.86, 5.43, 50.91], [1.9, 3.7, 47.37], [2.87, 5.44, 45.53], [1.91, 3.7, 43.7], [2.87, 5.44, 40.07], [1.9, 3.7, 38.23], [2.87, 5.44, 36.39], [1.93, 3.7, 32.84], [2.91, 5.42, 30.98], [1.93, 3.68, 29.17], [5.79, 3.69, 54.58], [4.83, 1.95, 52.75], [5.79, 3.69, 50.91], [4.84, 1.96, 47.37], [5.81, 3.7, 45.53], [4.84, 1.96, 43.7], [5.8, 3.7, 40.07], [4.84, 1.96, 38.23], [5.8, 3.7, 36.39], [4.88, 1.95, 32.85], [5.82, 3.7, 31.0], [4.88, 1.93, 29.21], [2.86, 8.91, 54.58], [1.9, 7.17, 52.75], [2.86, 8.91, 50.91], [1.9, 7.18, 47.37], [2.87, 8.92, 45.53], [1.91, 7.18, 43.7], [2.87, 8.92, 40.07], [1.9, 7.18, 38.23], [2.87, 8.92, 36.39], [1.93, 7.14, 32.82], [2.93, 8.86, 31.0], [1.94, 7.15, 29.13], [5.79, 7.17, 54.58], [4.83, 5.43, 52.75], [5.79, 7.17, 50.91], [4.84, 5.44, 47.37], [5.81, 7.18, 45.53], [4.84, 5.44, 43.7], [5.8, 7.18, 40.07], [4.84, 5.44, 38.23], [5.8, 7.18, 36.39], [4.86, 5.43, 32.82], [5.83, 7.16, 30.97], [4.87, 5.42, 29.13], [5.79, 0.21, 54.58], [4.83, 8.91, 52.75], [5.79, 0.21, 50.91], [4.84, 8.92, 47.37], [5.81, 0.22, 45.53], [4.84, 8.92, 43.7], [5.8, 0.22, 40.07], [4.84, 8.92, 38.23], [5.8, 0.22, 36.39], [4.87, 8.87, 32.85], [5.8, 0.17, 31.03], [4.87, 8.9, 29.12]], "relaxed_positions_A": [[0.0, 0.41, 6.86], [0.98, 8.81, 7.18], [3.73, 0.08, 7.26], [5.11, 2.58, 7.54], [3.12, 2.03, 8.23], [0.06, 7.21, 8.27], [1.22, 0.8, 8.78], [2.2, 3.8, 9.12], [2.73, 9.2, 9.01], [4.95, 5.61, 9.43], [1.75, 7.03, 9.5], [0.0, 3.44, 9.59], [5.05, 8.65, 9.6], [4.03, 1.31, 10.02], [5.86, 0.15, 10.65], [2.99, 5.4, 10.49], [1.8, 9.46, 11.21], [0.74, 2.08, 11.56], [0.1, 7.22, 11.61], [4.04, 3.84, 11.78], [1.2, 5.17, 11.92], [3.01, 1.76, 12.1], [3.7, 6.89, 12.12], [4.74, 10.0, 12.44], [2.93, 8.84, 13.06], [0.0, 3.62, 13.06], [1.13, 7.68, 13.67], [2.17, 0.34, 14.0], [2.84, 5.52, 14.05], [4.74, 2.06, 14.23], [1.81, 3.41, 14.36], [5.77, 10.39, 14.54], [5.1, 5.13, 14.59], [4.06, 8.23, 14.91], [0.0, 7.07, 15.53], [2.93, 1.85, 15.53], [1.81, 5.91, 16.14], [0.76, 9.01, 16.47], [0.09, 3.75, 16.52], [4.06, 0.29, 16.7], [1.13, 1.64, 16.83], [3.03, 8.62, 17.01], [3.7, 3.37, 17.06], [4.74, 6.47, 17.38], [2.93, 5.3, 18.0], [0.0, 0.08, 18.0], [1.13, 4.14, 18.61], [2.17, 7.24, 18.94], [2.84, 1.99, 18.99], [4.74, 8.96, 19.17], [1.81, 10.31, 19.3], [5.77, 6.85, 19.48], [5.1, 1.6, 19.53], [4.06, 4.7, 19.85], [0.0, 3.54, 20.47], [2.93, 8.75, 20.47], [1.77, 2.35, 21.08], [0.79, 5.45, 21.43], [0.09, 0.18, 21.44], [4.15, 7.21, 21.61], [1.13, 8.53, 21.75], [3.07, 5.17, 21.94], [3.68, 10.3, 21.93], [4.7, 2.95, 22.29], [2.94, 1.78, 22.83], [0.07, 6.96, 23.04], [1.14, 0.62, 23.55], [2.2, 3.59, 24.16], [2.94, 8.93, 23.91], [4.7, 5.34, 24.02], [2.05, 6.7, 24.04], [5.69, 3.17, 24.48], [5.13, 8.52, 24.41], [4.21, 1.1, 24.61], [0.16, 10.29, 25.33], [3.06, 5.22, 25.32], [2.19, 9.76, 25.93], [0.65, 1.81, 26.3], [4.06, 3.66, 26.38], [2.87, 1.65, 26.39], [2.87, 1.93, 54.6], [1.91, 0.19, 52.77], [2.87, 1.93, 50.93], [1.92, 0.2, 47.39], [2.88, 1.94, 45.55], [1.92, 0.2, 43.71], [2.88, 1.94, 40.08], [1.91, 0.2, 38.24], [2.88, 1.94, 36.41], [1.92, 0.2, 32.87], [2.88, 1.97, 31.06], [1.9, 0.19, 29.28], [2.87, 5.41, 54.6], [1.91, 3.67, 52.77], [2.87, 5.41, 50.93], [1.92, 3.68, 47.39], [2.88, 5.42, 45.55], [1.92, 3.68, 43.71], [2.88, 5.42, 40.08], [1.91, 3.68, 38.24], [2.88, 5.42, 36.41], [1.91, 3.71, 32.87], [2.88, 5.43, 31.02], [1.9, 3.7, 29.2], [5.81, 3.67, 54.6], [4.84, 1.93, 52.77], [5.8, 3.67, 50.93], [4.85, 1.94, 47.39], [5.82, 3.68, 45.55], [4.85, 1.94, 43.71], [5.81, 3.68, 40.08], [4.85, 1.94, 38.24], [5.81, 3.68, 36.41], [4.85, 1.96, 32.89], [5.81, 3.69, 31.03], [4.86, 1.94, 29.22], [2.87, 8.89, 54.6], [1.91, 7.15, 52.77], [2.87, 8.89, 50.93], [1.92, 7.16, 47.39], [2.88, 8.9, 45.55], [1.92, 7.16, 43.71], [2.88, 8.9, 40.08], [1.91, 7.16, 38.24], [2.88, 8.9, 36.41], [1.91, 7.16, 32.87], [2.9, 8.88, 31.04], [1.92, 7.17, 29.18], [5.81, 7.15, 54.6], [4.84, 5.41, 52.77], [5.8, 7.15, 50.93], [4.85, 5.42, 47.39], [5.82, 7.16, 45.55], [4.85, 5.42, 43.71], [5.81, 7.16, 40.08], [4.85, 5.42, 38.24], [5.81, 7.16, 36.41], [4.85, 5.44, 32.86], [5.82, 7.18, 31.02], [4.85, 5.44, 29.18], [5.81, 0.19, 54.6], [4.84, 8.89, 52.77], [5.8, 0.19, 50.93], [4.85, 8.9, 47.39], [5.82, 0.2, 45.55], [4.85, 8.9, 43.71], [5.81, 0.2, 40.08], [4.85, 8.9, 38.24], [5.81, 0.2, 36.41], [4.85, 8.89, 32.89], [5.79, 0.2, 31.06], [4.85, 8.92, 29.18]], "largest_force_eV_per_A": 0.04}, "notes_on_the_results": {"warnings": ["LaYO₃'s bare levels, and so the dipole, are those of its partly filled plane, and may be far from a real surface's. So may the line-up, where the crystals hardly bond."]}, "run_times": ["structure search with the learned potential PET-MAD and D3 (152 atoms): 182 s on 16 vCPUs (AMD EPYC).", "r²SCAN+rVV10 potentials and edges of a bulk crystal in our DFT code, 2 runs (6 to 20 atoms): 4 to 8 s each on 16 vCPUs (AMD EPYC).", "HSE06 band edges of a bulk crystal in our DFT code (20 atoms): 29 s on 60 vCPUs (AMD EPYC).", "HSE06 band edges of a bulk crystal in our DFT code (6 atoms): 31 s on 16 vCPUs (Intel Xeon).", "r²SCAN+rVV10 relaxation of a slab in our DFT code, 3 runs (72 to 152 atoms): 59 to 1,617 s each on 16 vCPUs (AMD EPYC, Intel Xeon).", "r²SCAN+rVV10 single point of a slab in our DFT code, 3 runs (72 to 152 atoms): 33 to 279 s each on 16 vCPUs (AMD EPYC)."]}